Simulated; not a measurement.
{"property": "energy of slip along a plane", "host": "RhAl", "host_structure": "B2", "slip": "slip by [0 0 1] on (1 0 0)", "series": ["The slip by [0 0 1] on (1 0 0) in B2 crystals", "Slip in B2 RhAl"], "definition": "It's the generalised stacking-fault energy: the excess over the perfect crystal, for each unit of area, as the crystal above a plane slips on that below. Its highest value is the unstable fault energy, and isn't a dislocation's Peierls barrier. On the straight path the atoms and the cell relax only along the normal. Its second half mirrors its first. No atom relaxes along the vector, and the plane keeps its smallest cell, so a lower route may exist.", "method": "r²SCAN, with plane waves and PAW, in a leaning periodic cell of 14 atoms with no vacuum, and one slip plane in its 21 Å. The learned potential PET-MAD mapped 121 shifts, up to 1.0 Å to either side of the straight path. It found no route over 4% lower, and r²SCAN's top fell by under 2% when it was shaken and freed sideways. The plane waves faded out smoothly about a cutoff of 450 eV, with Gaussian smearing of 0.2 eV, and energies are taken to zero width. It was relaxed on 11×11×2 (generalised) k-points, and its energy is on 19×19×2 (generalised). The DFT code's search for lower electronic states ran on each final structure, and included magnetic ones. PBEsol, RPBE and LDA repeated the highest points as single points on r²SCAN's structures, at 360, 360 and 360 eV. The structures were scaled by 0.998 for PBEsol, 1.014 for RPBE and 0.990 for LDA, which brings the pure host to that functional's own volume. There is no spin–orbit coupling, and no vibration or temperature. Neighbours are listed out to 3.15 Å, or to 1.22 times the nearest one's distance if that is more.", "known_errors": "The energy of slip hasn't been checked against measurements. Cells half as long again moved six curves' tops by 0.3% on average. A search on a wider grid, with about four times the points, found no lower unbroken path for any of 20 curves drawn at random.", "geometry_r2SCAN": {"vector_in_the_printed_cells_ang": [0.0, -2.979, 0.0], "its_length_ang": 2.979, "gap_between_the_atomic_planes_ang": 1.489}, "straight_path": {"highest_energy_mJ_per_m2": {"r2SCAN": 1704, "PBEsol": 1659, "RPBE": 1410, "LDA": 1674}, "agreement": "The methods agree on the sign. They span 294, or 18% of their mean size.", "its_share_of_the_vector": 0.5, "steepest_slope_r2SCAN_GPa": 21.16, "curve_r2SCAN": {"share_of_the_vector": [0.1, 0.2, 0.3, 0.4, 0.5], "energy_mJ_per_m2": [281, 881, 1392, 1636, 1704], "restoring_stress_GPa": [17.11, 20.4, 12.52, 5.0, 0.0], "expansion_along_the_normal_ang": [0.04, 0.15, 0.39, 0.55, 0.59], "shortest_distance_across_the_plane_ang": ["Rh–Al 2.46", "Rh–Al 2.42", "Rh–Al 2.46", "Rh–Al 2.49", "Rh–Al 2.50"]}, "at_the_highest_point_r2SCAN": {"on_the_coarser_mesh_mJ_per_m2": 1702, "nearest_inequivalent_atoms": [{"element": "Rh", "height_ang": -3.98, "neighbours_ang": "4 Al at 2.553, 4 Al at 2.641, 2 Rh at 2.972, 4 Rh at 2.979", "bader_charge_e": -2.04}, {"element": "Al", "height_ang": -2.38, "neighbours_ang": "4 Rh at 2.517, 4 Rh at 2.641, 4 Al at 2.979, 1 Al at 3.037", "bader_charge_e": 2.11}, {"element": "Rh", "height_ang": -1.0, "neighbours_ang": "2 Al at 2.500, 4 Al at 2.517, 1 Rh at 2.971, 4 Rh at 2.979", "bader_charge_e": -1.96}, {"element": "Al", "height_ang": 1.0, "neighbours_ang": "2 Rh at 2.500, 4 Rh at 2.599, 4 Al at 2.979, 1 Al at 3.015", "bader_charge_e": 1.91}, {"element": "Rh", "height_ang": 2.53, "neighbours_ang": "4 Al at 2.581, 4 Al at 2.599, 4 Rh at 2.979, 1 Rh at 3.035", "bader_charge_e": -2.26}, {"element": "Al", "height_ang": 4.02, "neighbours_ang": "4 Rh at 2.581, 4 Rh at 2.611, 4 Al at 2.979, 2 Al at 3.016", "bader_charge_e": 2.1}], "cell_ang": [[2.979, 0.0, 0.0], [0.0, 2.979, 0.0], [0.0, -1.489, 21.442]], "atoms_ang": ["Al 1.489 1.489 0.630", "Rh 0.000 0.000 2.104", "Al 1.489 1.489 3.634", "Rh 0.000 0.000 5.077", "Al 1.489 1.489 6.670", "Rh 0.000 0.000 8.048", "Al 1.489 0.000 10.056", "Rh 0.000 1.489 11.579", "Al 1.489 0.000 13.071", "Rh 0.000 1.489 14.614", "Al 1.489 0.000 16.087", "Rh 0.000 1.489 17.598", "Al 1.489 0.000 19.081", "Rh 0.000 1.489 20.574"]}}, "perfect_crystal_r2SCAN": {"space_group": "Pm-3m (221)", "unstrained_cell_to_which_the_indices_refer": {"a_ang": 2.979, "b_ang": 2.979, "c_ang": 2.979, "alpha": 90.0, "beta": 90.0, "gamma": 90.0}, "bulk_modulus_at_fixed_shape_and_sites_GPa": 213, "atoms": [{"element": "Al", "neighbours_ang": "8 Rh at 2.580, 6 Al at 2.979", "bader_charge_e": 2.15}, {"element": "Rh", "neighbours_ang": "8 Al at 2.580, 6 Rh at 2.979", "bader_charge_e": -2.15}]}, "run_times": ["r²SCAN relaxation of the perfect crystal, in the DFT code (2 atoms): 13 s on 8 vCPUs (AMD EPYC).", "a search of paths of slip on the learned potential PET-MAD (8 atoms): 24 s on 16 vCPUs (AMD EPYC).", "r²SCAN single points of the perfect crystal, in the DFT code (14 atoms): 56 s on 8 vCPUs (AMD EPYC).", "r²SCAN relaxations and single points along a slip, in the DFT code, 2 runs (14 atoms): 120 to 351 s each on 16 vCPUs (AMD EPYC).", "PBEsol search for the perfect crystal's volume, in the DFT code (2 atoms): 5 s on 8 vCPUs (AMD EPYC).", "PBEsol single points on r²SCAN's structures, in the DFT code (14 atoms): 27 s on 16 vCPUs (AMD EPYC).", "RPBE search for the perfect crystal's volume, in the DFT code (2 atoms): 7 s on 8 vCPUs (AMD EPYC).", "RPBE single points on r²SCAN's structures, in the DFT code (14 atoms): 29 s on 16 vCPUs (AMD EPYC).", "LDA search for the perfect crystal's volume, in the DFT code (2 atoms): 5 s on 8 vCPUs (AMD EPYC).", "LDA single points on r²SCAN's structures, in the DFT code (14 atoms): 25 s on 16 vCPUs (AMD EPYC)."]}